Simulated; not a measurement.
{"series": "Cr at the Σ11 (113)[1-10] symmetric tilt boundary of fcc metals", "what_changes": "the host", "about": "These values are gathered from the members' own records, and the series may have further members that aren't given here. A pair of members is compared in the methods that have both. The methods disagree on it if two put it in opposite orders, each by more than any stated margin, and it's otherwise too close to tell if one is within that margin. Signs are counted likewise. A percentage is null where the mean size is within the margin. Agreement between methods doesn't show that they're right.", "quantities": [{"quantity": "segregation energy, in eV: the guest's lowest form at the boundary less its lowest in the bulk, so negative where it's bound", "methods_and_checks": [{"for": ["Ni"], "about": "In our tests on 14 cases in metals, twice the area moved the lowest segregation energy by 0.04 eV on average (6% of the mean size, and at most 0.20 eV), and the change in the work of separation by 0.05 eV on average (5% of the mean size, and at most 0.39 eV). Harder searches on other potentials found a form over 0.05 eV lower, in the bulk or at the boundary, in none of 40 random cases, and on the faces in 1 of 40. This sort missed its lab check, of segregation energies in metals. Differences between guests' enthalpies in one metal were off by 0.43 eV, or 139% of their measured size. The median of three of our higher-energy boundaries stood for a polycrystal. Ours is the lowest site's energy at 0 K, while a measurement is made hot, and averages over many sites."}, {"for": ["Cu", "Rh", "Ir"], "about": "r²SCAN relaxations, from a learned potential's search, with the other methods as single points on those structures, scaled to their own lattices. They're at 0 K, with one guest in a small periodic cell. In our tests on 14 cases in metals, twice the area moved the lowest segregation energy by 0.04 eV on average (6% of the mean size, and at most 0.20 eV), and the change in the work of separation by 0.05 eV on average (5% of the mean size, and at most 0.39 eV). Harder searches on other potentials found a form over 0.05 eV lower, in the bulk or at the boundary, in none of 40 random cases, and on the faces in 1 of 40. This sort missed its lab check, of segregation energies in metals. Differences between guests' enthalpies in one metal were off by 0.43 eV, or 139% of their measured size. The median of three of our higher-energy boundaries stood for a polycrystal. Ours is the lowest site's energy at 0 K, while a measurement is made hot, and averages over many sites."}], "members": [{"member": "Ni"}, {"member": "Cu", "r²SCAN": -0.12, "PBEsol": -0.07, "RPBE": -0.07}, {"member": "Rh", "r²SCAN": -0.02, "PBEsol": -0.03, "RPBE": -0.02}, {"member": "Ir", "r²SCAN": 0.0, "PBEsol": -0.01, "RPBE": -0.01}]}, {"quantity": "change in the ideal work of separation, in eV for each guest, when the boundary is parted into two free faces, with the guest in its lowest form on or just under either face", "methods_and_checks": [{"for": ["Ni"], "about": "In our tests on 14 cases in metals, twice the area moved the lowest segregation energy by 0.04 eV on average (6% of the mean size, and at most 0.20 eV), and the change in the work of separation by 0.05 eV on average (5% of the mean size, and at most 0.39 eV). Harder searches on other potentials found a form over 0.05 eV lower, in the bulk or at the boundary, in none of 40 random cases, and on the faces in 1 of 40. This sort passed its lab check, of the sign of a guest's effect on cohesion in metals. Most of those measurements are loose, and the size of the change is unchecked."}, {"for": ["Cu", "Rh", "Ir"], "about": "r²SCAN relaxations, from a learned potential's search, with the other methods as single points on those structures, scaled to their own lattices. They're at 0 K, with one guest in a small periodic cell. In our tests on 14 cases in metals, twice the area moved the lowest segregation energy by 0.04 eV on average (6% of the mean size, and at most 0.20 eV), and the change in the work of separation by 0.05 eV on average (5% of the mean size, and at most 0.39 eV). Harder searches on other potentials found a form over 0.05 eV lower, in the bulk or at the boundary, in none of 40 random cases, and on the faces in 1 of 40. This sort passed its lab check, of the sign of a guest's effect on cohesion in metals. Most of those measurements are loose, and the size of the change is unchecked."}], "members": [{"member": "Ni"}, {"member": "Cu", "r²SCAN": -0.02}, {"member": "Rh", "r²SCAN": -0.1, "PBEsol": -0.08, "RPBE": -0.08}, {"member": "Ir", "r²SCAN": -0.15, "PBEsol": -0.07, "RPBE": -0.1}]}]}